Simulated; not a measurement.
{"series": "A film of wurtzite Al₀.₆₇Sc₀.₃₃N (0001), 8 cation planes thick, at the polar bulk's lattice, between Si-ended CoSi₂(111) electrodes, polarised upwards, with one N vacancy", "what_changes": "the defect's depth, from the bottom", "about": "These values are gathered from the members' own records, and the series may have further members that aren't given here. A pair of members is compared in the methods that have both. The methods disagree on it if two put it in opposite orders, each by more than any stated margin, and it's otherwise too close to tell if one is within that margin. Signs are counted likewise. A percentage is null where the mean size is within the margin. Agreement between methods doesn't show that they're right.", "quantities": [{"quantity": "the energy to make the defect, in eV, against half of N₂", "methods_and_checks": ["Each is a shorted, periodic stack at 0 K, relaxed in r²SCAN+rVV10 in VASP from one domain, with interfaces that the learned potential PET-MAD proposed. The other methods are single points on that structure. The electrodes are strained onto the film, by amounts and in cells that can differ between members. An alloy is one ordered arrangement. A stack with an electrode of pure Fe, Co or Ni has collinear spin, and any other has no spin, even if it's magnetic. A defect can trade electrons with the electrodes, and a charged one is then a sheet of charge, which can cost more than a dilute one would. These energies have no measured values to be checked against. Faces of nearly the same energy can have very different barriers, and the search can miss a lower one. Between HfO₂, Hf₀.₅Zr₀.₅O₂ and ZrO₂ on one electrode, beyond the usual shift between those films, 30% of the barriers differed by over 0.25 eV (14% of their mean), and the worst by 2.5 eV, which can reverse the change on switching. So such a difference may come from the face that was found, and not from the film or electrode."], "members": [{"member": "in the outermost layer at the bottom face", "note": "There is one in 83 Å², and the emptied site is -0.5 Å above the bottom cation plane. It has doubts on a distorted electrode.", "r²SCAN+rVV10": 2.9, "PBEsol": 2.55, "LDA": 3.05, "RPBE": 1.81}, {"member": "in the outermost layer at the top face", "note": "There is one in 83 Å², and the emptied site is 17.0 Å above the bottom cation plane. It has doubts on a distorted electrode.", "r²SCAN+rVV10": 3.79, "PBEsol": 3.31, "LDA": 3.71, "RPBE": 2.85}], "agreement": {"margin": 0.05, "all methods": {"on_each_member's_sign": {"agree": 2, "disagree": 0}, "on_each_pair's_order": {"agree": 1, "disagree": 0}}, "PBEsol against r²SCAN+rVV10": {"on_each_member's_sign": {"agree": 2, "disagree": 0}, "on_each_pair's_order": {"agree": 1, "disagree": 0}, "mean_difference": -0.415, "mean_absolute_difference_as_percent_of_the_mean_size": 12.4, "mean_absolute_difference_in_changes_between_members_as_percent_of_their_mean_size": 14.6}, "LDA against r²SCAN+rVV10": {"on_each_member's_sign": {"agree": 2, "disagree": 0}, "on_each_pair's_order": {"agree": 1, "disagree": 0}, "mean_difference": 0.035, "mean_absolute_difference_as_percent_of_the_mean_size": 3.4, "mean_absolute_difference_in_changes_between_members_as_percent_of_their_mean_size": 25.8}, "RPBE against r²SCAN+rVV10": {"on_each_member's_sign": {"agree": 2, "disagree": 0}, "on_each_pair's_order": {"agree": 1, "disagree": 0}, "mean_difference": -1.01, "mean_absolute_difference_as_percent_of_the_mean_size": 30.3, "mean_absolute_difference_in_changes_between_members_as_percent_of_their_mean_size": 16.9}}}]}